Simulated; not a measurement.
{"material": "C2/m Al₂O₃(100) on F-43m BAs(110)", "family": "junctions of semiconductors and insulators", "design": {"substrate": "BAs", "film": "Al2O3 C2/m", "fit": 1}, "method": "One abrupt interface between two stoichiometric slabs in vacuum, at 0 K, with the film strained to the substrate. Indices are on the axes of each space group's standard setting. Each crystal was relaxed beforehand in r²SCAN+rVV10 in VASP. The learned potential PET-MAD ranked its faces and endings, and with D3 chose the arrangement, and but for magnetic metals and some other magnets set the film's thinning and inner displacements and each slab's far face, which DFT holds as they are. r²SCAN+rVV10 in our DFT code (PAW, 480 eV, dipole correction) relaxed up to 6 Å on each side of the interface, and the same atoms of each slab alone, for up to three pairs of endings. The values are those of the pair with the highest work of separation less the cost of its two cuts, which is the potential's less what the bare slabs gain in DFT. Band edges are those of the unstrained bulk crystals in HSE06, plus any spin–orbit shift from r²SCAN in VASP, lined up by the atoms' potentials in each slab's middle, and followed to the interface along any field there.", "check_against_measurements": {"summary": "The valence offsets were compared with published measurements on 103 pairs, whatever face was measured, and the conduction offsets on 40, many of them derived from measured gaps. They were 0.91 and 0.93 eV off (root mean square). Half of the valence offsets were within 0.38 eV, but 19 missed by over 1 eV, and the worst by 3.9 eV. Sorted afterwards, those with a face that is said to be made neutral by a partly filled plane, or with a warning of a field, did no better than predicting no change, and those with a gap of over 6 eV were about 1.2 eV off. The work and the dipole are unchecked. About a fifth of the library was added after this comparison: most of its magnets, ordered alloys and semimetals, every crystal of over 24 atoms, and those with Pr, Nd or a noble gas.", "properties": {"valence offset": {"bar": "missed, with a mean error in a change of 0.92 eV, against a bar of 0.35 and 1.76 for predicting no change", "least_change_taken_as_resolved": "0.95 eV"}, "conduction offset": {"bar": "missed, with a mean error in a change of 0.70 eV, against a bar of 0.35 and 1.42 for predicting no change", "least_change_taken_as_resolved": "0.95 eV"}}}, "known_limit": "Our DFT code often warns that a k-mesh, which is shifted off Γ, lacks the crystal's symmetry. For 107 bulk crystals with that warning, the HSE06 gaps were within 0.1 eV of VASP's. Its effect on the slabs is untested.", "warnings": ["Nothing tests how far the two crystals would react in time, or whether this interface could be grown. Other faces, endings or oxygen contents can give very different values."], "substrate": {"formula": "BAs", "space_group": "F-43m", "lattice_lengths_A": [4.78, 4.78, 4.78], "face": "(110)", "cells_in_the_ending": 1, "outer_planes_before_relaxing": "BAs, BAs at 1.7 Å", "on_the_relaxed_bare_face": "each element's outermost atom lies at a depth of 0.0 Å for As and 0.5 Å for B", "hse06_gap_eV": 1.75, "r2scan_rvv10_gap_without_spin_orbit_coupling_eV": 1.34, "spin_orbit_coupling_included": true, "bare_ionisation_energy_eV": 5.45, "bare_electron_affinity_eV": 3.69}, "film": {"formula": "Al2O3", "space_group": "C2/m", "lattice_lengths_A": [11.754, 2.903, 5.61], "face": "(100)", "cells_in_the_ending": 1, "outer_planes_before_relaxing": "AlO₂, Al at 0.9 Å, O₂ at 2.0 Å", "on_the_relaxed_bare_face": "each element's outermost atom lies at a depth of 0.0 Å for O and 0.3 Å for Al", "note": "The lattice lengths are the unstrained crystal's, and the bare levels the strained film's.", "hse06_gap_eV": 6.64, "r2scan_rvv10_gap_without_spin_orbit_coupling_eV": 5.57, "spin_orbit_coupling_included": false, "bare_ionisation_energy_eV": 8.03, "bare_electron_affinity_eV": 1.39}, "fit": "3 cells of Al₂O₃(100) on 3 of BAs(110), with [001] along [1-1-2], in 48.5 Å² and 204 atoms; the film is strained by +4.4% and −4.9% in the plane and −0.6% along its normal", "values": {"valence_offset_eV": -2.54, "conduction_offset_eV": 2.34, "work_of_separation_J_per_m2": 0.3, "shortest_distance_across_A": 3.13, "interface_dipole_eV": 0.04, "alignment": "straddling (type I), with the lower conduction edge in BAs and the higher valence edge in BAs"}, "standard_errors": {}, "definitions": {"valence_offset_eV": "The film's valence edge less the substrate's.", "conduction_offset_eV": "The film's conduction edge less the substrate's.", "work_of_separation_J_per_m2": "The energy to part the interface into two relaxed slabs, with the film still strained.", "shortest_distance_across_A": "The shortest distance between an atom of the substrate and one of the film.", "interface_dipole_eV": "How far joining raises the film's levels against the substrate's, from where a common vacuum level puts them."}, "search": ["the learned potential PET-MAD, with D3's dispersion, relaxed 32 placings, and has a work of separation of 0.30 J/m² for this one", "BAs ends, before relaxing and in one cell of its face, in BAs, BAs at 1.7 Å", "Al₂O₃ ends, before relaxing and in one cell of its face, in AlO₂, Al at 0.9 Å, O₂ at 2.0 Å"], "other_endings": [], "bonding": "shortest distance across 3.13 Å (Al–As, the film's atom first); contacts within 1.17 times their covalent radii and 0.7 Å of both atoms' shortest: none", "structure": {"cell_A": [[3.38, 4.78, 0.0], [-6.761, 4.78, 0.0], [0.0, 0.0, 60.48]], "symbols": "B As B As B As B As B As B As B As B As B As B As B As B As B As B As B As B As B As B As B As B As B As B As B As B As B As B As B As B As B As B As B As B As B As B As B As B As B As B As B As B As B As B As O O Al Al O O Al Al O O O O Al Al O O Al Al O O O O Al Al O O Al Al O O O O Al Al O O Al Al O O O O Al Al O O Al Al O O O O Al Al O O Al Al O O O O Al Al O O Al Al O O O O Al Al O O Al Al O O O O Al Al O O Al Al O O O O Al Al O O Al Al O O O O Al Al O O Al Al O O O O Al Al O O Al Al O O", "substrate_atoms": 84, "positions_from_the_learned_potential_A": [[-1.69, 6.9, 7.76], [-3.38, 5.9, 7.23], [-3.38, 9.56, 9.06], [-5.07, 3.61, 9.07], [-1.69, 7.16, 10.77], [-3.38, 5.97, 10.76], [-3.38, 4.78, 12.45], [-1.69, 8.37, 12.45], [-1.69, 7.17, 14.14], [-3.38, 5.98, 14.14], [-3.38, 4.78, 15.83], [-5.07, 3.59, 15.83], [-1.69, 7.17, 17.52], [-3.38, 5.98, 17.52], [-3.38, 9.56, 19.21], [-5.07, 3.59, 19.21], [-1.69, 7.17, 20.9], [-3.38, 5.98, 20.9], [-3.38, 4.78, 22.59], [-5.07, 3.59, 22.59], [-1.69, 7.17, 24.28], [-3.38, 5.98, 24.28], [-3.38, 4.77, 25.96], [-1.69, 8.36, 25.98], [-1.69, 7.17, 27.69], [-3.38, 6.0, 27.65], [-3.38, 4.52, 28.99], [-1.69, 8.3, 29.5], [-5.07, 6.9, 7.76], [-0.0, 1.12, 7.23], [-0.0, 4.78, 9.06], [1.69, 3.61, 9.07], [-5.07, 7.16, 10.77], [0.0, 1.19, 10.76], [0.0, 0.0, 12.45], [1.69, 3.59, 12.45], [1.69, 2.39, 14.14], [0.0, 1.2, 14.14], [0.0, 0.0, 15.83], [1.69, 3.59, 15.83], [-5.07, 7.17, 17.52], [0.0, 1.2, 17.52], [-0.0, 4.78, 19.21], [1.69, 3.59, 19.21], [1.69, 2.39, 20.9], [0.0, 1.2, 20.9], [0.0, 0.0, 22.59], [1.69, 3.59, 22.59], [-5.07, 7.17, 24.28], [-0.0, 1.2, 24.28], [-3.38, 9.55, 25.96], [1.69, 3.58, 25.97], [1.69, 2.38, 27.66], [-0.0, 1.21, 27.66], [-3.4, 9.28, 29.0], [1.68, 3.47, 29.49], [-1.69, 2.12, 7.76], [-0.0, 5.9, 7.23], [-3.38, 4.78, 9.06], [-1.69, 3.61, 9.07], [-1.69, 2.38, 10.77], [0.0, 5.97, 10.76], [0.0, 4.78, 12.45], [-1.69, 3.59, 12.45], [-1.69, 2.39, 14.14], [0.0, 5.98, 14.14], [0.0, 4.78, 15.83], [-1.69, 3.59, 15.83], [-1.69, 2.39, 17.52], [0.0, 5.98, 17.52], [-3.38, 4.78, 19.21], [-1.69, 3.59, 19.21], [-1.69, 2.39, 20.9], [0.0, 5.98, 20.9], [0.0, 4.78, 22.59], [-1.69, 3.59, 22.59], [-1.69, 2.39, 24.28], [-0.0, 5.98, 24.28], [-0.0, 4.77, 25.96], [-1.69, 3.58, 25.97], [-1.69, 2.38, 27.67], [-0.0, 6.0, 27.66], [-0.0, 4.5, 28.98], [-1.7, 3.51, 29.47], [-2.57, 1.82, 53.25], [-1.1, 3.89, 53.23], [-0.71, 2.06, 52.97], [-0.14, 5.25, 52.48], [0.99, 4.46, 51.41], [-0.72, 2.04, 51.16], [-1.83, 2.86, 50.12], [0.95, 4.4, 49.54], [-0.9, 4.18, 49.4], [0.61, 6.31, 49.34], [1.04, 4.53, 47.58], [-3.08, 3.49, 47.5], [0.71, 6.45, 47.41], [0.1, 3.21, 46.75], [-1.0, 4.05, 45.7], [0.66, 6.37, 45.56], [1.81, 5.62, 44.52], [-1.05, 3.97, 43.85], [-0.64, 2.15, 43.76], [-1.38, 5.89, 43.68], [-0.95, 4.11, 41.92], [0.57, 6.26, 41.84], [0.98, 4.44, 41.74], [-1.89, 2.79, 41.08], [-0.73, 2.04, 40.04], [0.92, 4.36, 39.89], [-0.17, 5.2, 38.85], [-0.78, 1.96, 38.19], [0.75, 6.51, 38.09], [-1.11, 3.88, 38.02], [-0.68, 2.1, 36.26], [-1.43, 5.82, 36.2], [-1.02, 4.01, 36.06], [1.75, 5.55, 35.49], [0.65, 6.37, 34.45], [-1.06, 3.95, 34.19], [-2.18, 4.76, 33.14], [0.64, 6.36, 32.63], [-1.22, 6.1, 32.36], [-3.13, 3.4, 32.38], [-4.82, 3.41, 53.25], [-3.36, 5.48, 53.23], [-2.96, 3.65, 52.97], [-2.39, 6.84, 52.48], [-1.26, 6.05, 51.41], [-2.98, 3.63, 51.16], [-4.08, 4.46, 50.12], [-1.31, 5.99, 49.54], [-3.15, 5.78, 49.4], [-1.64, 7.91, 49.34], [-1.21, 6.12, 47.58], [-5.33, 5.08, 47.5], [-1.55, 8.04, 47.41], [-2.15, 4.81, 46.75], [-3.25, 5.64, 45.7], [-1.6, 7.97, 45.56], [-0.44, 7.21, 44.52], [-3.3, 5.56, 43.85], [-2.9, 3.75, 43.76], [-3.63, 7.49, 43.68], [-3.2, 5.7, 41.92], [-1.68, 7.85, 41.84], [-1.28, 6.03, 41.74], [-4.14, 4.39, 41.08], [-2.98, 3.63, 40.04], [-1.33, 5.95, 39.89], [-2.43, 6.79, 38.85], [-3.03, 3.55, 38.19], [-1.5, 8.11, 38.09], [-3.37, 5.48, 38.02], [-2.94, 3.69, 36.25], [-3.68, 7.42, 36.2], [-3.27, 5.61, 36.06], [-0.5, 7.14, 35.46], [-1.6, 7.96, 34.42], [-3.32, 5.55, 34.19], [-4.44, 6.35, 33.13], [-1.62, 7.94, 32.57], [-3.48, 7.71, 32.39], [-5.39, 5.01, 32.35], [-0.31, 0.23, 53.25], [1.15, 2.3, 53.23], [-5.22, 5.24, 52.97], [2.11, 3.66, 52.48], [-3.52, 7.65, 51.41], [-5.23, 5.22, 51.16], [0.43, 1.27, 50.12], [-3.56, 7.59, 49.54], [1.36, 2.59, 49.4], [2.86, 4.72, 49.34], [-3.47, 7.71, 47.58], [-0.83, 1.89, 47.5], [2.96, 4.86, 47.41], [-4.41, 6.4, 46.75], [1.26, 2.46, 45.7], [2.91, 4.78, 45.56], [-2.69, 8.8, 44.52], [1.21, 2.38, 43.85], [-5.15, 5.34, 43.76], [0.87, 4.3, 43.68], [1.31, 2.51, 41.92], [2.82, 4.66, 41.84], [-3.53, 7.63, 41.74], [0.37, 1.2, 41.08], [-5.24, 5.22, 40.04], [-3.58, 7.55, 39.89], [2.08, 3.61, 38.85], [-5.29, 5.14, 38.19], [3.01, 4.92, 38.09], [1.14, 2.29, 38.02], [-5.19, 5.28, 36.26], [0.82, 4.23, 36.21], [1.23, 2.42, 36.06], [-2.74, 8.73, 35.47], [2.9, 4.78, 34.45], [1.19, 2.36, 34.19], [0.07, 3.16, 33.13], [2.9, 4.77, 32.65], [1.03, 4.53, 32.39], [-0.88, 1.8, 32.36]], "relaxed_positions_A": [[-1.69, 6.9, 7.76], [-3.38, 5.9, 7.23], [-3.38, 9.56, 9.06], [-5.07, 3.61, 9.07], [-1.69, 7.16, 10.77], [-3.38, 5.97, 10.76], [-3.38, 4.78, 12.45], [-1.69, 8.37, 12.45], [-1.69, 7.17, 14.14], [-3.38, 5.98, 14.14], [-3.38, 4.78, 15.83], [-5.07, 3.59, 15.83], [-1.69, 7.17, 17.52], [-3.38, 5.98, 17.52], [-3.38, 9.56, 19.21], [-5.07, 3.59, 19.21], [-1.69, 7.17, 20.9], [-3.38, 5.98, 20.9], [-3.38, 4.78, 22.59], [-5.07, 3.59, 22.59], [-1.69, 7.17, 24.28], [-3.38, 5.98, 24.28], [-3.38, 4.77, 25.95], [-1.69, 8.36, 25.98], [-1.69, 7.17, 27.67], [-3.38, 6.0, 27.65], [-3.38, 4.51, 28.97], [-1.69, 8.29, 29.5], [-5.07, 6.9, 7.76], [-0.0, 1.12, 7.23], [-0.0, 4.78, 9.06], [1.69, 3.61, 9.07], [-5.07, 7.16, 10.77], [0.0, 1.19, 10.76], [0.0, 0.0, 12.45], [1.69, 3.59, 12.45], [1.69, 2.39, 14.14], [0.0, 1.2, 14.14], [0.0, 0.0, 15.83], [1.69, 3.59, 15.83], [-5.07, 7.17, 17.52], [0.0, 1.2, 17.52], [0.0, 4.78, 19.21], [1.69, 3.59, 19.21], [1.69, 2.39, 20.9], [0.0, 1.2, 20.9], [0.0, 0.0, 22.59], [1.69, 3.59, 22.59], [-5.07, 7.17, 24.28], [0.0, 1.2, 24.28], [-3.38, 9.55, 25.95], [1.69, 3.58, 25.97], [1.69, 2.38, 27.65], [-0.0, 1.21, 27.66], [-3.4, 9.27, 28.98], [1.68, 3.47, 29.5], [-1.69, 2.12, 7.76], [-0.0, 5.9, 7.23], [-3.38, 4.78, 9.06], [-1.69, 3.61, 9.07], [-1.69, 2.38, 10.77], [0.0, 5.97, 10.76], [0.0, 4.78, 12.45], [-1.69, 3.59, 12.45], [-1.69, 2.39, 14.14], [0.0, 5.98, 14.14], [0.0, 4.78, 15.83], [-1.69, 3.59, 15.83], [-1.69, 2.39, 17.52], [0.0, 5.98, 17.52], [-3.38, 4.78, 19.21], [-1.69, 3.59, 19.21], [-1.69, 2.39, 20.9], [0.0, 5.98, 20.9], [0.0, 4.78, 22.59], [-1.69, 3.59, 22.59], [-1.69, 2.39, 24.28], [0.0, 5.98, 24.28], [-0.0, 4.77, 25.96], [-1.69, 3.58, 25.97], [-1.69, 2.38, 27.66], [0.0, 6.0, 27.66], [-0.0, 4.49, 28.97], [-1.69, 3.49, 29.49], [-2.57, 1.82, 53.27], [-1.1, 3.89, 53.26], [-0.71, 2.06, 53.0], [-0.14, 5.25, 52.5], [0.99, 4.46, 51.43], [-0.72, 2.04, 51.18], [-1.83, 2.86, 50.15], [0.95, 4.4, 49.57], [-0.9, 4.18, 49.42], [0.61, 6.32, 49.37], [1.04, 4.53, 47.61], [-3.08, 3.49, 47.53], [0.71, 6.45, 47.44], [0.1, 3.21, 46.77], [-1.0, 4.05, 45.73], [0.66, 6.37, 45.59], [1.81, 5.62, 44.54], [-1.05, 3.97, 43.88], [-0.64, 2.15, 43.78], [-1.38, 5.89, 43.71], [-0.95, 4.11, 41.94], [0.57, 6.26, 41.86], [0.97, 4.44, 41.77], [-1.89, 2.79, 41.1], [-0.73, 2.04, 40.06], [0.92, 4.36, 39.92], [-0.17, 5.2, 38.88], [-0.78, 1.96, 38.21], [0.75, 6.52, 38.11], [-1.11, 3.88, 38.04], [-0.68, 2.1, 36.28], [-1.43, 5.82, 36.21], [-1.02, 4.01, 36.08], [1.75, 5.55, 35.51], [0.65, 6.37, 34.47], [-1.06, 3.95, 34.22], [-2.18, 4.76, 33.16], [0.64, 6.36, 32.66], [-1.22, 6.1, 32.39], [-3.14, 3.41, 32.4], [-4.82, 3.41, 53.27], [-3.36, 5.48, 53.26], [-2.96, 3.65, 53.0], [-2.4, 6.84, 52.5], [-1.26, 6.05, 51.43], [-2.98, 3.63, 51.18], [-4.08, 4.46, 50.15], [-1.31, 5.99, 49.57], [-3.15, 5.78, 49.42], [-1.64, 7.91, 49.37], [-1.22, 6.12, 47.61], [-5.33, 5.08, 47.53], [-1.55, 8.04, 47.44], [-2.15, 4.81, 46.77], [-3.25, 5.64, 45.73], [-1.6, 7.97, 45.59], [-0.44, 7.21, 44.54], [-3.3, 5.56, 43.88], [-2.9, 3.75, 43.78], [-3.64, 7.49, 43.71], [-3.2, 5.7, 41.94], [-1.68, 7.85, 41.86], [-1.28, 6.03, 41.77], [-4.14, 4.39, 41.1], [-2.98, 3.63, 40.06], [-1.33, 5.95, 39.92], [-2.43, 6.79, 38.88], [-3.03, 3.55, 38.21], [-1.5, 8.11, 38.11], [-3.37, 5.48, 38.04], [-2.94, 3.69, 36.27], [-3.69, 7.41, 36.22], [-3.27, 5.61, 36.08], [-0.5, 7.14, 35.49], [-1.61, 7.97, 34.45], [-3.32, 5.55, 34.22], [-4.44, 6.35, 33.15], [-1.62, 7.94, 32.61], [-3.48, 7.71, 32.42], [-5.4, 5.01, 32.38], [-0.31, 0.23, 53.27], [1.15, 2.3, 53.26], [-5.22, 5.24, 53.0], [2.11, 3.66, 52.5], [-3.52, 7.65, 51.43], [-5.23, 5.22, 51.18], [0.43, 1.27, 50.15], [-3.56, 7.59, 49.57], [1.36, 2.59, 49.42], [2.86, 4.72, 49.37], [-3.47, 7.71, 47.61], [-0.83, 1.89, 47.53], [2.96, 4.86, 47.44], [-4.41, 6.4, 46.77], [1.25, 2.46, 45.73], [2.91, 4.78, 45.59], [-2.7, 8.8, 44.54], [1.21, 2.38, 43.88], [-5.15, 5.34, 43.78], [0.87, 4.3, 43.71], [1.31, 2.52, 41.94], [2.82, 4.66, 41.86], [-3.53, 7.63, 41.77], [0.37, 1.2, 41.1], [-5.24, 5.23, 40.06], [-3.58, 7.55, 39.92], [2.08, 3.61, 38.88], [-5.29, 5.15, 38.21], [3.01, 4.92, 38.11], [1.14, 2.29, 38.04], [-5.19, 5.29, 36.27], [0.82, 4.22, 36.22], [1.23, 2.42, 36.08], [-2.75, 8.73, 35.49], [2.9, 4.78, 34.48], [1.19, 2.36, 34.22], [0.07, 3.16, 33.15], [2.89, 4.76, 32.67], [1.03, 4.53, 32.41], [-0.88, 1.81, 32.39]], "largest_force_eV_per_A": 0.057}, "run_times": ["structure search with the learned potential PET-MAD and D3 (204 atoms): 443 s on 16 vCPUs (AMD EPYC).", "r²SCAN+rVV10 potentials and edges of a bulk crystal in our DFT code, 2 runs (2 to 10 atoms): 4 to 5 s each on 16 vCPUs (AMD EPYC, Intel Xeon).", "HSE06 band edges of a bulk crystal in our DFT code, 2 runs (2 to 10 atoms): 8 to 27 s each on 16 vCPUs (Intel Xeon).", "r²SCAN+rVV10 relaxation of a slab in our DFT code, 3 runs (84 to 204 atoms): 55 to 254 s each on 16 vCPUs (AMD EPYC).", "r²SCAN+rVV10 single point of a slab in our DFT code, 3 runs (84 to 204 atoms): 61 to 370 s each on 16 vCPUs (AMD EPYC)."]}